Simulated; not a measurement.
{"material": "amorphous Sb₂₂Ge₁₀Se₆₈", "family": "chalcogenide glasses", "design": {"Ge": 10, "As": 0, "Sb": 22, "Si": 0, "Ga": 0, "chalcogens": {"Se": 100}}, "nominal_atomic_percent": {"Sb": 22, "Ge": 10, "Se": 68.0}, "method": "One small cell of this glass. Two learned potentials were used, both NEPs fitted to r²SCAN-D3. The second is the first, fitted further with 1,739 structures of Sb with S, Se or Te. The second quenched this cell from the melt, at the density of its own larger glasses. The first's quench, which is also among the runs, only gave the glass's own record its density. r²SCAN-D3 in the DFT code relaxed the atoms without spin, with the volume held, and HSE06 was run on the result. A gap lies between a cell's highest filled and lowest empty levels at Γ. The gap without tail states leaves about four orbitals per hundred atoms out of each band. The formation energy is from the elements' crystals, with no correction. The quench is many orders of magnitude faster than any real melt's, and the glass has no hydrogen or pores, so a deposited film may be denser or lighter. This composition may crystallise or unmix when it is really melted. The potentials' structures are approximate, which can leave the gaps a little too narrow, and the second's haven't been compared with measurements.", "check_against_measurements": "None of these values has been checked against measurements.", "atoms_in_the_cell": {"Ge": 8, "Sb": 18, "Se": 55}, "shows_crystalline_order": false, "formation_energy_ev_per_atom": -0.159, "r2scan_gap_ev": null, "r2scan_gap_without_tail_states_ev": 1.739, "hse06_gap_ev": null, "hse06_gap_without_tail_states_ev": 2.223, "relaxation": {"converged": true, "largest_force_left_ev_per_angstrom": 0.019}, "structure_from_the_learned_potential": {"cubic_cell_side_angstrom": 13.657, "positions_angstrom": {"Ge": [[11.323, 13.201, 0.254], [11.667, 4.393, 5.706], [4.519, 8.481, 8.455], [4.53, 10.38, 11.33], [11.258, 6.669, 11.334], [12.818, 6.864, 1.159], [5.314, 8.156, 5.093], [10.914, 6.736, 7.582]], "Sb": [[1.769, 7.44, 6.913], [4.76, 5.203, 10.565], [12.913, 1.018, 5.345], [4.039, 1.318, 11.072], [2.025, 4.337, 4.07], [9.161, 10.205, 11.965], [2.884, 11.02, 0.504], [7.863, 12.584, 6.709], [10.956, 4.135, 1.444], [10.591, 10.47, 7.624], [1.663, 11.478, 5.301], [7.062, 3.165, 8.316], [8.332, 12.295, 1.347], [12.535, 10.176, 3.186], [2.764, 3.969, 0.231], [8.4, 3.984, 11.87], [0.681, 0.101, 11.916], [4.523, 1.921, 3.799]], "Se": [[8.192, 6.456, 3.996], [10.574, 6.69, 1.848], [11.666, 10.626, 11.347], [0.535, 12.209, 3.041], [13.545, 4.608, 1.517], [13.307, 9.841, 5.701], [0.043, 3.32, 6.366], [7.231, 2.36, 3.895], [5.015, 12.026, 4.421], [1.669, 2.375, 11.096], [8.925, 11.953, 9.008], [2.616, 6.461, 13.104], [9.146, 1.197, 6.241], [5.188, 11.953, 9.636], [12.043, 6.724, 5.462], [12.994, 7.682, 12.608], [11.174, 0.795, 7.341], [4.607, 0.244, 5.829], [3.843, 3.656, 5.742], [6.411, 6.084, 5.498], [9.262, 13.19, 12.647], [4.437, 2.985, 9.019], [8.291, 2.318, 0.348], [9.288, 9.925, 0.887], [8.119, 1.903, 10.321], [10.5, 13.228, 2.475], [3.935, 4.926, 2.344], [12.649, 1.421, 13.449], [9.589, 11.218, 5.354], [12.632, 11.217, 13.434], [6.981, 7.227, 2.171], [0.859, 13.354, 6.885], [11.062, 4.315, 11.749], [1.817, 1.901, 3.228], [12.463, 7.187, 9.313], [5.93, 9.587, 6.895], [2.98, 8.044, 4.672], [6.098, 9.202, 3.09], [5.4, 10.899, 13.441], [2.169, 5.969, 10.872], [0.564, 8.338, 2.38], [9.144, 8.29, 7.622], [9.082, 7.514, 11.602], [5.154, 3.674, 12.751], [2.218, 10.17, 11.779], [5.611, 8.395, 10.572], [3.157, 13.11, 9.39], [2.393, 9.523, 8.329], [4.864, 13.139, 2.372], [10.201, 4.473, 7.599], [3.997, 6.257, 7.733], [7.308, 5.514, 9.353], [7.376, 3.731, 2.008], [10.679, 3.183, 3.922], [2.622, 13.576, 13.643]]}}, "structure_relaxed_by_dft": {"cubic_cell_side_angstrom": 13.657, "positions_angstrom": {"Ge": [[11.525, 13.166, 0.118], [11.439, 4.12, 5.579], [4.646, 8.789, 8.21], [4.689, 10.832, 11.056], [11.297, 6.636, 11.106], [12.613, 6.618, 0.996], [5.228, 8.219, 4.83], [10.876, 6.658, 7.322]], "Sb": [[1.902, 7.324, 6.891], [4.746, 5.651, 10.955], [12.933, 0.565, 5.523], [4.171, 1.68, 11.418], [1.456, 4.075, 4.47], [9.213, 10.225, 11.979], [3.57, 11.585, 0.561], [7.941, 12.938, 6.757], [10.945, 3.574, 1.424], [10.403, 10.4, 7.516], [1.827, 11.102, 5.376], [7.014, 3.057, 8.757], [8.744, 12.076, 1.609], [12.531, 9.925, 3.407], [2.799, 4.205, 0.544], [8.425, 4.478, 11.873], [0.876, 0.067, 11.704], [4.012, 1.939, 4.091]], "Se": [[8.159, 6.662, 3.76], [10.32, 6.137, 1.412], [11.683, 10.772, 11.173], [0.678, 11.778, 3.089], [13.562, 4.506, 1.4], [13.298, 9.57, 5.892], [13.343, 2.994, 6.524], [6.822, 2.519, 4.396], [5.882, 12.662, 3.876], [1.694, 2.498, 11.132], [8.402, 11.472, 8.845], [2.682, 6.732, 13.554], [9.65, 1.153, 7.319], [4.877, 12.183, 9.108], [12.128, 6.37, 5.274], [12.925, 7.602, 12.519], [11.623, 13.627, 7.768], [4.035, 13.103, 5.291], [3.23, 3.291, 6.2], [6.4, 6.193, 5.268], [9.294, 13.094, 12.897], [4.441, 3.481, 9.414], [8.368, 2.34, 0.973], [9.495, 9.703, 0.843], [7.827, 2.064, 10.98], [11.007, 13.083, 2.423], [3.804, 4.555, 2.919], [12.626, 1.398, 13.015], [9.462, 11.444, 5.297], [12.702, 11.15, 13.232], [6.785, 7.065, 1.918], [1.211, 13.179, 6.86], [11.0, 4.295, 11.356], [1.408, 1.728, 3.345], [12.462, 7.107, 9.046], [5.821, 9.857, 6.443], [2.878, 7.924, 4.534], [5.919, 9.112, 2.713], [5.835, 11.759, 12.893], [2.202, 6.122, 11.336], [0.308, 8.064, 2.315], [9.109, 8.167, 7.106], [9.175, 7.637, 11.224], [5.218, 4.093, 13.032], [2.573, 10.429, 11.946], [5.857, 8.93, 10.238], [3.188, 0.119, 9.507], [2.372, 9.517, 8.267], [5.14, 0.098, 1.954], [9.924, 4.485, 7.36], [4.288, 6.49, 7.748], [7.71, 5.43, 9.479], [6.883, 3.492, 2.337], [10.458, 2.816, 3.892], [2.515, 0.252, 0.062]]}}, "notes_on_the_results": {"why_null": "Values of r2scan_gap_ev and hse06_gap_ev that aren't known to be sound are left out."}, "run_times": ["the first learned potential's quench at 0.5 K/ps in LAMMPS, 4 melts to a run, 4 runs (400 atoms): 6,045 to 6,534 s each on 4 vCPUs (AMD EPYC).", "the second learned potential's quench at 0.5 K/ps in LAMMPS, 16 melts to a run: 5,256 s on 16 vCPUs (Intel Xeon).", "the second learned potential's quench of small cells in LAMMPS, 6 cells to a run: 135 s on 8 vCPUs (AMD EPYC).", "r²SCAN-D3 relaxation of the atoms in the DFT code, 6 cells to a run: 283 s on 16 vCPUs (AMD EPYC).", "HSE06 single point, 6 cells to a run: 305 s on 16 vCPUs (Intel Xeon).", "r²SCAN-D3 single point, 6 cells to a run: 111 s on 16 vCPUs (Intel Xeon)."]}